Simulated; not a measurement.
{"series": "Adsorption of SiH(NMe2)3 on H-ended Si", "what_changes": "the face", "about": "These values are gathered from the members' own records, and the series may have further members that aren't given here. A pair of members is compared in the methods that have both. The methods disagree on it if two put it in opposite orders, each by more than any stated margin, and it's otherwise too close to tell if one is within that margin. Signs are counted likewise. A percentage is null where the mean size is within the margin. Agreement between methods doesn't show that they're right.", "quantities": [{"quantity": "adsorption energy, in eV", "methods_and_checks": ["Plane-wave PAW DFT, with one adsorbate in a periodic slab's cell. A learned potential proposed the poses, r²SCAN+rVV10 relaxed the best, and the other functionals took its lowest structure, which they relaxed again on metals and left as it was elsewhere, so another form may be lower in them. Each value is for the lowest structure found in which the adsorbate stays whole, counted from the clean slab and the free adsorbate, and is negative for binding. A member that reacted in every start, or in effect in its lowest structure, is missing. Reactions weren't searched for and no barrier was calculated, so a member with no remark on a lower product may be only metastable too. Members can also differ in their cell, as each one's coverage shows, and unlike surfaces in their slab's thickness and in how fully they're ended."], "members": [{"member": "Si(100)-(2×1), with one H on each dimer atom", "note": "0.8 per nm²; no bond to the surface; its class is unchecked against measurements", "r²SCAN+rVV10": -0.56, "rev-vdW-DF2": -0.54, "RPBE-D3": -0.51, "HSE06-D3": -0.69, "ωB97M-V": -0.71}, {"member": "Si(110), with one H on each top Si atom", "note": "0.8 per nm²; no bond to the surface; its class is unchecked against measurements", "r²SCAN+rVV10": -0.52, "rev-vdW-DF2": -0.51, "RPBE-D3": -0.51, "HSE06-D3": -0.64, "ωB97M-V": -0.64}, {"member": "Si(111), with one H on each top Si atom", "note": "0.9 per nm²; no bond to the surface; its class is unchecked against measurements", "r²SCAN+rVV10": -0.49, "rev-vdW-DF2": -0.49, "RPBE-D3": -0.48, "HSE06-D3": -0.66, "ωB97M-V": -0.65}], "agreement": {"margin": 0.05, "all methods": {"on_each_member's_sign": {"agree": 3, "disagree": 0}, "on_each_pair's_order": {"agree": 0, "disagree": 0, "too_close_to_tell": 3}}, "rev-vdW-DF2 against r²SCAN+rVV10": {"on_each_member's_sign": {"agree": 3, "disagree": 0}, "on_each_pair's_order": {"agree": 0, "disagree": 0, "too_close_to_tell": 3}, "mean_difference": 0.01, "mean_absolute_difference_as_percent_of_the_mean_size": 1.9, "mean_absolute_difference_in_changes_between_members_as_percent_of_their_mean_size": null}, "RPBE-D3 against r²SCAN+rVV10": {"on_each_member's_sign": {"agree": 3, "disagree": 0}, "on_each_pair's_order": {"agree": 0, "disagree": 0, "too_close_to_tell": 3}, "mean_difference": 0.0233, "mean_absolute_difference_as_percent_of_the_mean_size": 4.5, "mean_absolute_difference_in_changes_between_members_as_percent_of_their_mean_size": null}, "HSE06-D3 against r²SCAN+rVV10": {"on_each_member's_sign": {"agree": 3, "disagree": 0}, "on_each_pair's_order": {"agree": 0, "disagree": 0, "too_close_to_tell": 3}, "mean_difference": -0.14, "mean_absolute_difference_as_percent_of_the_mean_size": 26.8, "mean_absolute_difference_in_changes_between_members_as_percent_of_their_mean_size": null}, "ωB97M-V against r²SCAN+rVV10": {"on_each_member's_sign": {"agree": 3, "disagree": 0}, "on_each_pair's_order": {"agree": 1, "disagree": 0, "too_close_to_tell": 2}, "mean_difference": -0.143, "mean_absolute_difference_as_percent_of_the_mean_size": 27.4, "mean_absolute_difference_in_changes_between_members_as_percent_of_their_mean_size": null}}}]}